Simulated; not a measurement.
{"material": "C2/m TaSb₂(10-1) on Fm-3m Rb₂S(111)", "family": "metals on semiconductors and insulators", "design": {"substrate": "Rb2S", "film": "TaSb2", "fit": 1}, "method": "One abrupt interface between two stoichiometric slabs in vacuum, at 0 K, with the film strained to the substrate. Indices are on the axes of each space group's standard setting. Each crystal was relaxed beforehand in r²SCAN+rVV10 in VASP. The learned potential PET-MAD ranked its faces and endings, and with D3 chose the arrangement, and but for magnetic metals and some other magnets set the film's thinning and inner displacements and each slab's far face, which DFT holds as they are. r²SCAN+rVV10 in our DFT code (PAW, 480 eV, dipole correction) relaxed up to 6 Å on each side of the interface, and the same atoms of each slab alone, for up to three pairs of endings. The values are those of the pair with the highest work of separation less the cost of its two cuts, which is the potential's less what the bare slabs gain in DFT. Band edges are those of the unstrained bulk crystals in HSE06, plus any spin–orbit shift from r²SCAN in VASP, lined up by the atoms' potentials in each slab's middle, and followed to the interface along any field there.", "check_against_measurements": {"summary": "The barriers were compared with published measurements on 249 pairs, whatever face was measured and with a pair's two barriers related by its measured gap, and were 0.45 eV off for electrons and 0.53 for holes (root mean square), with the largest misses on wide gaps. Their differences between two substrates under one metal beat predicting none, though for electrons only narrowly without the gaps of over 5 eV, but those between two metals on one substrate didn't: they were 0.44 eV off against 0.38, though 70% of those measured at 0.2 eV or more had the right sign. The works were compared with those of 62 pairs, mostly from liquid drops on ceramics or glass and then raised by 28% (the median by which the solid metals' calculated surface energies exceed their liquids' measured surface tensions), and were 0.76 J/m² too high on average, most of all on nitrides, SiC and diamond, and their differences were worse than predicting none (1.04 against 0.54 J/m²). The dipole is unchecked. Where two metals' barriers were calculated to differ by 0.65 eV or more, the measured difference was typically a third of that, so a ranking of metals is the calculation's, and may not hold in real contacts. The 25 electron barriers that were calculated at 0.6 eV or less, with 1.5 eV or more for holes, were 0.5 eV too low on average. About a fifth of the library was added after this comparison: most of its magnets, ordered alloys and semimetals, every crystal of over 24 atoms, and those with Pr, Nd or a noble gas. Eleven electron barriers with those metals, seven of them Cr's, were then 0.77 eV off, or 0.43 without Cr on BN, which was 2.2 eV too low. Three more were stopped unfinished.", "properties": {"electron barrier": {"bar": "missed, with an error in a change of substrate of 0.63 eV, against a bar of 0.40 and 1.31 for predicting no change", "least_change_taken_as_resolved": "0.65 eV"}, "hole barrier": {"bar": "missed, with an error in a change of substrate of 0.80 eV, against a bar of 0.40 and 1.71 for predicting no change", "least_change_taken_as_resolved": "0.8 eV"}}, "failed": {"a barrier's change between two metals on one substrate": "an error of 0.44 eV, against a bar of 0.40 and 0.38 for predicting no change", "work of separation": "an error in a change of 1.04 J/m², against a bar of 0.45 and 0.54 for predicting no change"}}, "known_limit": "Against measurements of liquid metals on crystals with a gap, this method's works of separation did worse than predicting no change. They are those of ideal, clean faces, and can be many times the measured ones, above all on diamond, SiC and nitrides. Our DFT code often warns that a k-mesh, which is shifted off Γ, lacks the crystal's symmetry. For 107 bulk crystals with that warning, the HSE06 gaps were within 0.1 eV of VASP's. Its effect on the slabs is untested.", "warnings": ["Nothing tests whether the two crystals would react, or whether this interface could be grown. Other faces, endings or oxygen contents can give very different values."], "caution": "Some of these results are doubtful; see the notes after them.", "substrate": {"formula": "Rb2S", "space_group": "Fm-3m", "lattice_lengths_A": [7.717, 7.717, 7.717], "face": "(111)", "cells_in_the_ending": 1, "outer_planes_before_relaxing": "Rb, S at 1.1 Å, Rb at 2.2 Å", "hse06_gap_eV": 2.96, "r2scan_rvv10_gap_without_spin_orbit_coupling_eV": 2.27, "spin_orbit_coupling_included": true, "bare_ionisation_energy_eV": 3.35, "bare_electron_affinity_eV": 0.39}, "film": {"formula": "TaSb2", "space_group": "C2/m", "lattice_lengths_A": [10.245, 3.672, 8.328], "face": "(10-1)", "cells_in_the_ending": 1, "outer_planes_before_relaxing": "Sb, Sb at 0.7 Å, Ta at 1.3 Å, Ta at 1.9 Å", "note": "The lattice lengths are the unstrained crystal's, and the bare levels the strained film's.", "bare_work_function_eV": 4.88}, "fit": "3 cells of TaSb₂(10-1) on 4 of Rb₂S(111), with [101] along [1-21], in 103.1 Å² and 114 atoms; the film is strained by +0.9% and −0.9% in the plane and +0.1% along its normal", "values": {"electron_barrier_eV": 1.85, "hole_barrier_eV": 1.11, "work_of_separation_J_per_m2": 0.38, "shortest_distance_across_A": 2.54, "interface_dipole_eV": 2.63}, "standard_errors": {}, "definitions": {"electron_barrier_eV": "The substrate's conduction edge less the Fermi level.", "hole_barrier_eV": "The Fermi level less the substrate's valence edge.", "work_of_separation_J_per_m2": "The energy to part the interface into two relaxed slabs, with the film still strained.", "shortest_distance_across_A": "The shortest distance between an atom of the substrate and one of the film.", "interface_dipole_eV": "How far joining raises the film's levels against the substrate's, from where a common vacuum level puts them."}, "search": ["the learned potential PET-MAD, with D3's dispersion, relaxed 32 placings, and has a work of separation of 0.52 J/m² for this one", "Rb₂S ends, before relaxing and in one cell of its face, in Rb, S at 1.1 Å, Rb at 2.2 Å", "TaSb₂ ends, before relaxing and in one cell of its face, in Sb, Sb at 0.7 Å, Ta at 1.3 Å, Ta at 1.9 Å"], "other_endings": [], "bonding": "shortest distance across 2.54 Å (Sb–S, the film's atom first); contacts within 1.17 times their covalent radii and 0.7 Å of both atoms' shortest: Sb–S 1.0 per nm² at 2.54 Å, Sb–Rb 9.7 per nm² at 3.55–4.11 Å, Ta–Rb 2.9 per nm² at 4.03–4.28 Å", "structure": {"cell_A": [[0.0, 9.451, 0.0], [-10.913, 0.0, 0.0], [0.0, 0.0, 48.0]], "symbols": "Rb S Rb Rb S Rb Rb S Rb Rb S Rb Rb S Rb Rb S Rb Rb S Rb Rb S Rb Rb S Rb Rb S Rb Rb S Rb Rb S Rb Rb S Rb Rb S Rb Rb S Rb Rb S Rb Rb S Rb Rb S Rb Rb S Rb Rb S Rb Sb Sb Ta Ta Sb Sb Sb Sb Ta Ta Sb Sb Sb Sb Ta Ta Sb Sb Sb Sb Ta Ta Sb Sb Sb Sb Ta Ta Sb Sb Sb Sb Ta Ta Sb Sb Sb Sb Ta Ta Sb Sb Sb Sb Ta Ta Sb Sb Sb Sb Ta Ta Sb Sb", "substrate_atoms": 60, "positions_from_the_learned_potential_A": [[-2.73, 1.58, 7.32], [-5.45, 3.16, 8.48], [-5.46, 0.0, 9.64], [-5.46, 3.15, 11.86], [-5.46, -0.0, 12.98], [-2.73, 1.58, 14.09], [-5.46, -0.0, 16.32], [-2.73, 1.58, 17.43], [-5.46, 3.15, 18.55], [-2.73, 1.58, 20.78], [-5.46, 3.15, 21.89], [-5.46, 0.02, 22.95], [-5.54, 3.1, 25.52], [-5.41, 0.01, 26.17], [-2.71, 1.19, 27.82], [-5.46, 6.31, 7.32], [-8.18, 7.89, 8.48], [-8.18, 4.73, 9.64], [-8.18, 7.88, 11.86], [-8.18, 4.73, 12.98], [-5.46, 6.3, 14.09], [-8.18, 4.73, 16.32], [-5.46, 6.3, 17.43], [-8.18, 7.88, 18.55], [-5.46, 6.3, 20.78], [-8.18, 7.88, 21.89], [-8.18, 4.72, 22.94], [-8.17, 7.99, 25.16], [-8.17, 4.85, 26.1], [-5.5, 6.42, 27.23], [-8.18, 1.58, 7.32], [-10.91, 3.16, 8.48], [-10.91, 0.0, 9.64], [-10.91, 3.15, 11.86], [0.0, 0.0, 12.98], [-8.18, 1.58, 14.09], [0.0, 0.0, 16.32], [-8.18, 1.58, 17.43], [-10.91, 3.15, 18.55], [-8.18, 1.58, 20.78], [0.0, 3.15, 21.89], [-10.91, 0.02, 22.95], [-10.8, 3.1, 25.52], [-0.02, 0.01, 26.17], [-8.18, 1.17, 27.92], [-10.91, 6.31, 7.32], [-2.73, 7.89, 8.48], [-2.73, 4.73, 9.64], [-2.73, 7.88, 11.86], [-2.73, 4.73, 12.98], [-0.0, 6.3, 14.09], [-2.73, 4.73, 16.32], [0.0, 6.3, 17.43], [-2.73, 7.88, 18.55], [0.0, 6.3, 20.78], [-2.73, 7.88, 21.89], [-2.73, 4.65, 23.04], [-2.71, 7.94, 25.29], [-2.71, 4.49, 27.08], [-10.84, 6.41, 27.22], [-6.37, 1.95, 40.68], [-6.37, 7.57, 40.18], [-4.55, 0.09, 39.25], [-8.19, 3.06, 38.69], [-6.36, 5.32, 38.4], [-6.37, 1.31, 37.38], [-8.19, 8.06, 36.81], [-8.19, 4.16, 36.08], [-6.37, 6.26, 35.49], [-6.37, 9.31, 34.82], [-8.19, 1.98, 34.3], [-4.55, 7.49, 33.53], [-6.37, 4.82, 33.01], [-6.35, 0.85, 31.99], [-4.52, 3.09, 31.63], [-8.19, 5.99, 31.1], [-6.42, 8.02, 30.23], [-6.4, 4.07, 29.69], [-10.01, 1.95, 40.68], [-10.0, 7.57, 40.18], [-8.19, 0.09, 39.25], [-0.91, 3.06, 38.69], [-10.0, 5.32, 38.4], [-10.01, 1.31, 37.38], [-0.91, 8.06, 36.81], [-0.91, 4.16, 36.08], [-10.01, 6.26, 35.49], [-10.01, 9.31, 34.82], [-0.92, 1.99, 34.26], [-8.19, 7.48, 33.55], [-10.01, 4.82, 33.01], [-10.01, 0.85, 31.99], [-8.19, 3.09, 31.68], [-0.82, 6.02, 31.09], [-9.95, 8.02, 30.23], [-9.98, 4.07, 29.69], [-2.73, 1.95, 40.68], [-2.73, 7.57, 40.18], [-0.91, 0.09, 39.25], [-4.55, 3.06, 38.69], [-2.73, 5.32, 38.4], [-2.73, 1.31, 37.38], [-4.55, 8.06, 36.81], [-4.55, 4.16, 36.08], [-2.73, 6.26, 35.49], [-2.73, 9.31, 34.8], [-4.54, 1.99, 34.26], [-0.91, 7.49, 33.53], [-2.73, 4.85, 32.96], [-2.73, 0.79, 31.9], [-0.95, 3.09, 31.63], [-4.64, 6.02, 31.09], [-2.73, 7.9, 30.13], [-2.73, 4.39, 29.62]], "relaxed_positions_A": [[-2.73, 1.58, 7.32], [-5.45, 3.16, 8.48], [-5.46, 0.0, 9.64], [-5.46, 3.15, 11.86], [-5.46, 0.0, 12.98], [-2.73, 1.58, 14.09], [-5.46, 0.0, 16.32], [-2.73, 1.58, 17.43], [-5.46, 3.15, 18.55], [-2.73, 1.58, 20.78], [-5.46, 3.15, 21.89], [-5.47, 0.03, 22.92], [-5.51, 3.1, 25.43], [-5.42, 0.02, 26.15], [-2.72, 1.17, 27.82], [-5.46, 6.31, 7.32], [-8.18, 7.89, 8.48], [-8.18, 4.73, 9.64], [-8.18, 7.88, 11.86], [-8.18, 4.73, 12.98], [-5.46, 6.3, 14.09], [-8.18, 4.73, 16.32], [-5.46, 6.3, 17.43], [-8.18, 7.88, 18.55], [-5.46, 6.3, 20.78], [-8.18, 7.88, 21.89], [-8.18, 4.72, 22.94], [-8.18, 7.97, 25.15], [-8.18, 4.79, 26.15], [-5.51, 6.43, 27.19], [-8.18, 1.58, 7.32], [-10.91, 3.16, 8.48], [-10.91, 0.0, 9.64], [-10.91, 3.15, 11.86], [0.0, 0.0, 12.98], [-8.18, 1.58, 14.09], [0.0, 0.0, 16.32], [-8.18, 1.58, 17.43], [-10.91, 3.15, 18.55], [-8.18, 1.58, 20.78], [0.0, 3.15, 21.89], [-10.9, 0.02, 22.92], [-10.84, 3.1, 25.44], [-0.02, 0.01, 26.15], [-8.18, 1.21, 27.79], [-10.91, 6.31, 7.32], [-2.73, 7.89, 8.48], [-2.73, 4.73, 9.64], [-2.73, 7.88, 11.86], [-2.73, 4.73, 12.98], [0.0, 6.3, 14.09], [-2.73, 4.73, 16.32], [0.0, 6.3, 17.43], [-2.73, 7.88, 18.55], [0.0, 6.3, 20.78], [-2.73, 7.88, 21.89], [-2.73, 4.68, 22.97], [-2.72, 7.97, 25.23], [-2.72, 4.48, 27.11], [-10.85, 6.43, 27.19], [-6.37, 1.99, 40.71], [-6.37, 7.61, 40.21], [-4.55, 0.13, 39.28], [-8.19, 3.11, 38.72], [-6.36, 5.36, 38.43], [-6.37, 1.35, 37.4], [-8.19, 8.11, 36.84], [-8.19, 4.2, 36.1], [-6.37, 6.31, 35.52], [-6.36, 9.35, 34.84], [-8.19, 2.0, 34.32], [-4.56, 7.5, 33.57], [-6.37, 4.79, 33.02], [-6.34, 0.82, 31.99], [-4.48, 3.11, 31.64], [-8.19, 5.92, 31.14], [-6.45, 8.0, 30.23], [-6.39, 4.07, 29.73], [-10.01, 1.99, 40.71], [-10.0, 7.61, 40.21], [-8.19, 0.13, 39.28], [-0.91, 3.11, 38.72], [-10.0, 5.36, 38.43], [-10.01, 1.35, 37.4], [-0.91, 8.11, 36.84], [-0.91, 4.2, 36.1], [-10.01, 6.31, 35.52], [-10.02, 9.35, 34.84], [-0.94, 2.02, 34.27], [-8.19, 7.49, 33.59], [-10.0, 4.79, 33.02], [-10.03, 0.82, 31.99], [-8.19, 3.03, 31.67], [-0.8, 6.0, 31.1], [-9.92, 8.0, 30.23], [-9.98, 4.07, 29.73], [-2.73, 1.99, 40.71], [-2.73, 7.61, 40.21], [-0.91, 0.13, 39.28], [-4.55, 3.11, 38.72], [-2.73, 5.36, 38.43], [-2.73, 1.35, 37.4], [-4.55, 8.11, 36.84], [-4.55, 4.2, 36.1], [-2.73, 6.31, 35.52], [-2.73, 9.34, 34.82], [-4.52, 2.02, 34.27], [-0.9, 7.5, 33.57], [-2.73, 4.88, 32.97], [-2.73, 0.76, 31.91], [-0.99, 3.11, 31.64], [-4.66, 6.0, 31.1], [-2.73, 7.82, 30.05], [-2.73, 4.43, 29.65]], "largest_force_eV_per_A": 0.062}, "notes_on_the_results": {"warnings": ["TaSb₂ has few states at its Fermi level, which its faces, strain or doping can therefore move, and it's calculated without spin–orbit coupling."]}, "run_times": ["structure search with the learned potential PET-MAD and D3 (114 atoms): 166 s on 16 vCPUs (AMD EPYC).", "r²SCAN+rVV10 potentials and edges of a bulk crystal in our DFT code (3 atoms): 4 s on 16 vCPUs (AMD EPYC).", "HSE06 band edges of a bulk crystal in our DFT code (3 atoms): 5 s on 16 vCPUs (AMD EPYC).", "r²SCAN+rVV10 relaxation of a slab in our DFT code, 3 runs (54 to 114 atoms): 69 to 255 s each on 16 vCPUs (AMD EPYC, Intel Xeon).", "r²SCAN+rVV10 single point of a slab in our DFT code (114 atoms): 459 s on 60 vCPUs (AMD EPYC).", "r²SCAN+rVV10 single point of a slab in our DFT code, 2 runs (54 to 60 atoms): 120 to 170 s each on 16 vCPUs (AMD EPYC, Intel Xeon)."]}